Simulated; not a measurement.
{"formula": "Sc6Ag2CO", "space_group": "Fm-3m", "property": "magnetic ground state among collinear orders", "method": {"name": "r²SCAN", "program": "dft", "known_error": "On metals with no moment on V to Ni or in an f shell in our tests, it told rightly whether a magnet has a net moment or is an antiferromagnet in 4 of 7, gave moments to 7 of 18 that have no magnetic order, and made weak magnets' moments several times too large. Its competing phases and elements may have used any of our builds. Put on one zero, their energies agreed within 0.13 meV per atom in nine of ten, but about one magnetic run in fifty ended in another state."}, "notes": ["The moments are spins alone, and a site's is that within a sphere whose radius is about 0.4 of its atom's shortest bond."], "caution": "Some of these results are doubtful; see the notes after them.", "structure": {"cell": {"a": 8.91}, "sites": [["Sc", "24e", 0.2481, 0, 0], ["Ag", "8c", 0.25, 0.25, 0.25], ["C", "4a", 0, 0, 0], ["O", "4b", 0.5, 0.5, 0.5]], "relaxed_in": "r²SCAN", "starting_structure": "a guess, made by putting other elements into another crystal's structure, and relaxing or resizing it with learned potentials"}, "values": {"magnetic_order": "ferromagnetic", "kind_of_order_is_decided_in_this_method": true, "net_moment_μB_per_formula_unit": 2.38, "magnetisation_T": 0.16, "site_moments_μB": {"Sc": 0.14, "Ag": 0.08, "C": -0.05}, "spin_polarisation_at_fermi_level_percent": -58, "list_of_orders": [{"order": "parallel spins", "energy_meV_per_magnetic_atom": 0}, {"order": "spins opposed in all of the Sc–Sc pairs at 4.45 Å", "energy_meV_per_magnetic_atom": 6.7}, {"order": "no moments", "energy_meV_per_magnetic_atom": 19.6}]}, "ground_state": {"method": "r²SCAN", "program": "dft", "energy_above_hull_meV_per_atom": 10}, "notes_on_the_results": {"notes": ["By their coarse meshes of k-points, the list's energies can be several meV off.", "The polarisation is averaged over about 0.1 eV, and is negative since it favours the minority spin.", "The pairs that O bridges at over 140° are Sc–O–Sc at 4.49 Å (180°). DFT often gives a metal weak moments that the real one lacks, so this one's may not be real.", "This is the lowest state found from nine collinear starts. The list's distances and energies, per Sc or Ag atom, are from rougher runs with fewer k-points, on the structure relaxed from parallel spins. With the two compared states relaxed and with the full k-points, the best other state lies 4.8 meV per Sc or Ag atom higher."]}}